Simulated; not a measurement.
{"formula": "VMnSi", "space_group": "P-62m", "property": "altermagnetism and spin splitting", "method": {"name": "r²SCAN", "program": "dft", "known_error": "Its classing of a given order agreed with a second analysis for all 137 antiferromagnets in our tests, so it is as sure as the calculated order and structure."}, "notes": ["These values belong to the calculated collinear order, which may well not be the real one, and another order would have others.", "The remaining notes are on the crystal's structure and ground state.", "A non-collinear magnetic order, of which none was calculated, may be lower.", "r²SCAN can give a metal moments that are too large, or that the real one lacks, and can choose the wrong order."], "caution": "The crystal's structure or ground state is in some doubt; see the notes after the results.", "structure": {"cell": {"a": 6.352, "c": 3.283}, "sites": [["V", "3f", 0.4072, 0, 0], ["Mn", "3g", 0.7422, 0, 0.5], ["Si", "1a", 0, 0, 0], ["Si", "2d", "1/3", "2/3", 0.5]], "relaxed_in": "r²SCAN", "starting_structure": "a guess, made by putting other elements into another crystal's structure, and relaxing or resizing it with learned potentials"}, "values": {"is_altermagnet": false, "largest_spin_moment_within_a_sphere_μB": 2.54}, "ground_state": {"method": "r²SCAN", "program": "dft", "energy_above_hull_meV_per_atom": 41, "magnetic_order": "antiferromagnetic"}, "notes_on_the_results": {"notes": ["In the calculated order, spins are opposed in all of the Mn–V pairs at 2.69 Å and in half at 2.80 Å. The real crystal's pattern can be another.", "It isn't an altermagnet, since a translation takes one spin's atoms to the other's, which makes the two spins' bands the same at every k-point. None of the orders that were searched is one.", "The remaining notes are on the crystal's structure and ground state.", "The crystal's relaxation began in space group Ima2 with 18 atoms in the primitive cell, and ended within 0.03 Å of the higher symmetry of space group P-62m.", "In its magnetic order, a distortion shifts atoms by up to 0.01 Å, which is averaged out in the structure that is given."]}}